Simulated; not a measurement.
{"title": "Sb (adatom) + As (top layer) → Sb (top layer) + As (adatom), on InAs(110)", "sort": "incorporation of an adatom", "process": "epitaxy on InAs from the vapour, or its doping, pretreatment or contamination", "equation": "Sb (adatom) + As (top layer) → Sb (top layer) + As (adatom)", "surface": "InAs(110): unreconstructed, and the face of cleavage rather than the usual one of growth. It is clean.", "series": [{"series": "incorporation of an adatom, as the crystal changes (dopant: Sb; its sublattice: anion sites; face: (110); cover: none)", "what_changes": "the crystal", "here": "InAs"}, {"series": "incorporation of an adatom, as the dopant changes (its sublattice: anion sites; crystal: InAs; face: (110); cover: none)", "what_changes": "the dopant", "here": "Sb"}], "method": {"slab": "The slab has 5 atomic layers, and was built at the bulk's r²SCAN+rVV10 lattice constants. Its lowest layer is held, as is the underside's ending of H. The top's reconstruction and cover were chosen, and weren't tested against others. For this record DFT relaxed all but the 24 held atoms of the slab's 73 (In₃₀SbAs₃₀H₁₂), in a periodic cell of 12.90 by 12.17 Å at 90° (1.57 nm²) that is 25 Å high.", "dft": "Plane-wave PAW DFT in our DFT code, with a cutoff of 510 eV (around which the plane waves fade out), a 2×2 mesh of k-points shifted from Γ by 0.5 and 0.5 of a step, Gaussian smearing of 0.02 eV and a dipole correction. Structures were converged on r²SCAN+rVV10's own forces, to 0.03 eV/Å unless a doubt says otherwise, by our optimiser, in which a learned potential only chooses the next point. Each energy is then a single point with a search for lower electronic states, magnetic ones included. The values in HSE06-D3(BJ), rev-vdW-DF2 and RPBE are such single points on r²SCAN+rVV10's structures, and not those methods' own minima or saddles. RPBE has no dispersion term, so can put a state that dispersion binds, as it does a large adsorbed molecule, far too high.", "search": "Where a state's sites or forms were searched, that was done with the potential PET-MAD (PET-MAD-S 1.6, learned from r²SCAN without spin), with D3(BJ) added. DFT relaxed the lowest few, and its lowest is given, passing over any that were seen to have split or swapped atoms. A lower form may exist.", "warnings": "The optimiser's points go through the program's interface for dynamics, which can warn of a trajectory's energy whenever the search jumps to an unrelated structure. A real change of electronic state at a given structure shows against its single point, and is then listed as a doubt."}, "known_errors": ["This sort of energy hasn't been checked against measurements.", "On our structures, mostly of non-metals, VASP's single points repeated 133 of r²SCAN+rVV10's barriers to 0.008 eV on average (1% of their mean size), and 159 reaction energies to 0.012 eV (1%). A finer k-mesh moved such values by under 0.01 eV on average (under 1%), and by 0.17 eV at most.", "Energies are electronic ones, extrapolated to no smearing, with no zero-point, thermal or entropy terms and no spin–orbit coupling. They hold for this slab and coverage, and the slab's size wasn't varied for this case."], "values": [{"quantity": "incorporation energy", "definition": "The change in energy as an adatom of Sb and one As atom of the top layer swap roles, which is negative where that is favoured. Each adatom is in the lowest place that was found near the site, other than those in which it enters the lattice, which can be lower. The displaced atom is kept out of the dopant's own bonds, where it can lie lower. No path between the two was calculated.", "eV": {"r²SCAN+rVV10": 0.32, "HSE06-D3(BJ)": 0.3, "rev-vdW-DF2": 0.34, "RPBE": 0.32}, "agreement": "The slab's 3 methods with dispersion agree on the sign, and span 0.04 eV, or 13% of r²SCAN+rVV10's value. RPBE, without dispersion, has the same sign as r²SCAN+rVV10."}], "states": {"about": "All of these are r²SCAN+rVV10's, unless a key names another method. An atom's number is its place in the cell, and a bonded neighbour is any atom within about 1.3 times the sum of the covalent radii, which at a saddle can be a mere contact. Atoms' moments are Hirshfeld's. A slab's gap and edges are those of the whole thin slab at its k-points, surface states and underside included, so they aren't the material's own. Those points omit Γ, so they can overstate even the slab's gap, and serve only to compare states. The dipole is the whole cell's, and is positive where its positive end is on top.", "each": [{"state": "Sb as an adatom", "formula": "In₃₀SbAs₃₀H₁₂", "forms_relaxed_by_dft": 6, "bonded_neighbours_Å": {"Sb73": "As4 2.72, In1 3.09, In2 3.09", "As4": "In8 2.68, In7 2.68, In16 2.70, Sb73 2.72"}, "bader_charges_e": {"Sb73": -0.04, "As4": -0.75}, "moments_muB": {"cell": 1.0, "Sb73": 0.63, "As10": 0.12}, "gap_eV": {"r²SCAN+rVV10": 0.89, "HSE06-D3(BJ)": 1.22}, "band_edges_from_the_vacuum_eV": {"r²SCAN+rVV10": {"highest_filled": -5.16, "lowest_empty": -4.27}, "HSE06-D3(BJ)": {"highest_filled": -5.3, "lowest_empty": -4.08}}, "dipole_e_Å": 0.13, "positions_Å": "In1 0.13 -0.20 15.85; In2 4.17 -0.20 15.85; As4 2.15 4.16 16.05; In7 -0.14 5.46 15.56; In8 4.44 5.46 15.56; In16 2.15 2.88 13.67; Sb73 2.15 1.71 17.21"}, {"state": "Sb in the top layer, and the As atom that it displaced as an adatom nearby", "formula": "In₃₀SbAs₃₀H₁₂", "forms_relaxed_by_dft": 8, "bonded_neighbours_Å": {"As73": "As5 2.45, In8 2.58, In9 2.88", "Sb4": "In8 2.78, In7 2.79, In16 2.84"}, "bader_charges_e": {"As73": -0.31, "Sb4": -0.37}, "moments_muB": {"cell": 1.0, "As73": 0.54, "As5": 0.19}, "gap_eV": {"r²SCAN+rVV10": 0.82, "HSE06-D3(BJ)": 1.22}, "band_edges_from_the_vacuum_eV": {"r²SCAN+rVV10": {"highest_filled": -5.29, "lowest_empty": -4.47}, "HSE06-D3(BJ)": {"highest_filled": -5.45, "lowest_empty": -4.23}}, "dipole_e_Å": 0.09, "positions_Å": "Sb4 2.31 4.18 16.53; As5 6.86 3.93 16.34; In7 0.08 5.60 15.63; In8 4.38 5.90 15.85; In9 8.80 5.64 15.69; In16 2.16 2.95 13.97; As73 6.49 6.14 17.32"}]}, "run_times": ["relaxations with the learned potential PET-MAD and D3(BJ), 2 runs (73 atoms): 80 to 88 s each on 8 vCPUs (AMD EPYC, Intel Xeon).", "r²SCAN+rVV10 relaxation in our DFT code, with the learned potential PET-MAD choosing the steps, 14 runs (73 atoms): 201 to 1,540 s each on 16 vCPUs (AMD EPYC, Intel Xeon).", "r²SCAN+rVV10 single point in our DFT code, with a search for lower electronic states, 14 runs (73 atoms): 169 to 540 s each on 16 vCPUs (AMD EPYC, AMD EPYC 9755, Intel Xeon, Intel Xeon 6975P-C).", "rev-vdW-DF2 single point in our DFT code, with a search for lower electronic states, 2 runs (73 atoms): 167 to 265 s each on 16 vCPUs (AMD EPYC, Intel Xeon).", "RPBE single point in our DFT code, with a search for lower electronic states, 2 runs (73 atoms): 156 to 211 s each on 16 vCPUs (Intel Xeon).", "HSE06-D3(BJ) single point in our DFT code, with a search for lower electronic states (73 atoms): 366 s on 32 vCPUs (AMD EPYC).", "HSE06-D3(BJ) single point in our DFT code, with a search for lower electronic states (73 atoms): 30 s on one H100."]}